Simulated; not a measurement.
{"formula": "Sr2PdHfO6", "space_group": "P2_1/c", "property": "lattice thermal conductivity", "of": {"temperature_K": 300}, "method": {"name": "the phonons' Boltzmann equation with three-phonon, four-phonon and isotope scattering, and wave-like tunnelling between branches, on forces from r²SCAN", "program": "The DFT code, phono3py 4.13 and FourPhonon 1.3, with our own scripts for the force constants", "known_error": "In our test of r²SCAN near 300 K on 44 crystals that are bonded in three dimensions, it lay typically 13% above single crystals' measured values and 50% above polycrystals', and one in ten was off by a factor of 2."}, "notes": ["The crystal is taken as perfectly ordered, and any mixing of its elements on one kind of site, as in a solid solution, would usually lower the conductivity, and greatly if their masses differ widely.", "The conductivity is a mean over directions, for the perfect lattice as it is at 0 K, whether or not that survives to this temperature.", "The force constants were fitted to the forces in 70 randomly displaced supercells, with Born charges found by perturbation theory with r²SCAN.", "The strongest bonds set the cubic forces' share, which says little of a loosely held atom.", "The carriers' medians are weighted by the heat that each mode carries, and that of the free path needn't be the product of the other two. These medians follow whichever modes still carry the heat, so more scattering can raise them.", "Branches are counted from the lowest at each wavevector.", "The phonons' mesh has 405 wavevectors, and a listed mode's share of the heat is that of all its equivalent wavevectors together. The modes nearest Γ also stand for the longer waves that the mesh misses, so their shares, and those of the lowest frequencies, depend on the mesh.", "Tunnelling between branches is in the conductivity, and is left out of the shares of the heat and of the medians.", "An element's sites are numbered in the order in which the structure lists them.", "Wavevectors q are in the reciprocal axes of the conventional cell.", "The values leave out spin–orbit coupling.", "The remaining notes are on the crystal's structure and ground state.", "In our tests on compounds of Rh, Ir, Pd, Pt or Au with oxygen or a halogen, the gap in r²SCAN was typically 30 to 50% narrower than HSE06's, which may itself be too wide."], "values": {"conductivity_W_per_m_K": 3.8, "conductivity_by_axis_W_per_m_K": {"a": 3.9, "b": 3.8, "c": 3.8}, "principal_conductivities_W_per_m_K": [3.7, 3.8, 3.9], "isotopically_pure_conductivity_W_per_m_K": 3.8, "conductivity_in_100_nm_grains_W_per_m_K": 2.9, "conductivity_by_axis_within_one_100_nm_grain_W_per_m_K": {"a": 2.9, "b": 3.0, "c": 2.9}, "frequency_below_which_heat_is_carried_in_100_nm_grains_cm-1": {"50%": 82, "90%": 333}, "percent_of_heat_by_the_lowest_three_branches_in_100_nm_grains": 52, "lattice_thermal_diffusivity_mm2_per_s": 1.5, "isochoric_heat_capacity_MJ_per_m3_K": 2.6, "heat_carriers": {"median_free_path_nm": 20, "median_speed_km_per_s": 2.9, "median_lifetime_ps": 6.0, "percent_of_heat_capacity_that_carries_half_the_heat": 0.79}, "frequency_below_which_heat_is_carried_cm-1": {"50%": 63, "90%": 267}, "percent_of_heat_by_frequency_cm-1": {"0 to 50": 39, "50 to 100": 29, "100 to 150": 8, "150 to 200": 9, "200 to 250": 3, "250 to 300": 2, "300 to 350": 2, "350 to 400": 2, "400 to 450": 1, "over 450": 5}, "percent_of_heat_by_branch": {"1": 23, "2": 20, "3": 20, "4": 2, "5": 3, "6": 1, "7 to 60": 31}, "modes_that_carry_the_most_heat": [{"branch": 3, "at": "q = (1/9, 0, −1/5)", "equivalent_wavevectors": 2, "frequency_cm-1": 46, "speed_km_per_s": 6.0, "lifetime_ps": 29, "percent_of_heat": 4.5}, {"branch": 3, "at": "q = (1/9, 0, 0)", "equivalent_wavevectors": 2, "frequency_cm-1": 49, "speed_km_per_s": 5.9, "lifetime_ps": 27, "percent_of_heat": 4.4}, {"branch": 3, "at": "q = (0, 1/9, 0)", "equivalent_wavevectors": 2, "frequency_cm-1": 42, "speed_km_per_s": 6.2, "lifetime_ps": 27, "percent_of_heat": 4.1}, {"branch": 2, "at": "q = (0, 0, 1/5)", "equivalent_wavevectors": 2, "frequency_cm-1": 27, "speed_km_per_s": 3.2, "lifetime_ps": 44, "percent_of_heat": 2.1}, {"branch": 1, "at": "q = (0, 1/9, 0)", "equivalent_wavevectors": 2, "frequency_cm-1": 21, "speed_km_per_s": 3.1, "lifetime_ps": 53, "percent_of_heat": 2.1}, {"branch": 1, "at": "q = (1/9, 1/9, −1/5)", "equivalent_wavevectors": 4, "frequency_cm-1": 30, "speed_km_per_s": 3.0, "lifetime_ps": 30, "percent_of_heat": 2.0}, {"branch": 2, "at": "q = (1/9, 1/9, −1/5)", "equivalent_wavevectors": 4, "frequency_cm-1": 35, "speed_km_per_s": 3.5, "lifetime_ps": 20, "percent_of_heat": 1.8}, {"branch": 1, "at": "q = (1/9, 1/9, 0)", "equivalent_wavevectors": 4, "frequency_cm-1": 30, "speed_km_per_s": 2.9, "lifetime_ps": 26, "percent_of_heat": 1.6}], "heat_capacity_weighted_anharmonic_linewidth_percent_of_frequency": 2.4, "cubic_forces_at_classical_thermal_displacements_percent_of_harmonic": 15, "four_phonon_percent_of_heat_carrying_phonons_scattering": 9, "tunnelling_percent_of_conductivity": 13}, "structure": {"cell": {"a": 5.676, "b": 5.649, "c": 9.799, "beta": 125.29}, "sites": [["Sr", "4e", 0.2455, 0.0182, 0.749], ["Pd", "2a", 0, 0, 0], ["Hf", "2d", 0.5, 0, 0.5], ["O", "4e", 0.1927, 0.2285, 0.4714], ["O", "4e", 0.2412, 0.7218, 0.4706], ["O", "4e", 0.3019, 0.0061, 0.2463]], "relaxed_in": "r²SCAN", "starting_structure": "a guess, made by putting other elements into another crystal's structure, and relaxing or resizing it with learned potentials"}, "ground_state": {"method": "r²SCAN", "program": "dft", "energy_above_hull_meV_per_atom": 0, "magnetic_order": "none"}, "notes_on_the_results": {"notes": ["The direction of the lowest principal value lies 17° from the normal to a and b.", "The conductivity would be 9% higher without four-phonon scattering, and 1% lower in the relaxation-time approximation.", "Our own correction for the longest sound waves, which phono3py's mesh samples poorly, gives 13% of the conductivity.", "The grains' walls are taken to scatter every phonon. The conductivity in grains includes 0.48 W/(m K) of tunnelling, which was calculated again with the walls' scattering added to the modes' widths. The values by axis within one grain include tunnelling.", "Tunnelling isn't calculated again for the mean values without four-phonon scattering and with one isotope of each element, but is held at 0.48 W/(m K).", "By the fitted force constants, the lowest optical mode at Γ is 78 cm⁻¹, with 58% of its kinetic energy on Sr and 42% on O (21% on O2 and 20% on O1); and the lowest mode of the waves that double the cell, at q = (0, 0, 1/2), is 59 cm⁻¹, moving the atoms mostly along b, with 46% of its kinetic energy on Sr, 27% on Hf, 17% on O and 10% on Pd. A mode can be low because its atoms are heavy, so these shares needn't show which atom is held most loosely.", "A separate calculation of its harmonic spectrum, by frozen waves, found no imaginary mode at its own wavevectors."]}, "run_times": {"this_property": ["Drawing of randomly displaced supercells: 2 s on 4 vCPUs (AMD EPYC).", "r²SCAN single point, 74 runs: from 5 s (60 atoms, 6 k-points) to 82 s (100 atoms, 2×2×2 k-mesh) on 16 vCPUs, summing to 33 min.", "r²SCAN DFPT permittivity and Born charges with their ground state (20 atoms, 75 k-points, further k-points of its own for the field's response): 3.9 min on 16 vCPUs (Intel Xeon).", "phono3py and FourPhonon, phonon Boltzmann transport with three-phonon scattering and randomly sampled four-phonon processes, after a fit of force constants to given forces (20 atoms, 405 three-phonon q-points): 9.2 min on 16 vCPUs (AMD EPYC).", "Together these used 12 vCPU-hours."]}}